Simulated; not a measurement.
{"formula": "FrLa(SeO4)2", "space_group": "P-3", "property": "relaxed structure and formation energy", "method": {"name": "r²SCAN", "program": "dft", "known_error": "On oxides and halides in our tests, it missed measured formation enthalpies by 0.07 eV per atom and volumes by 1% on average."}, "notes": ["A learned potential took the relaxation's first steps, and DFT finished it. No distortion of lower symmetry was looked for, except any that an order of spins or orbitals brings, so the crystal may be unstable against one.", "The values with spin–orbit coupling rest on a further run, with no atom moved. All the others leave it out.", "The hull is built from a list of measured and predicted phases of these elements, in the same method. Most of those were relaxed by a learned potential and then loosely by DFT, which in a few left the potential's cell as it was.", "A label such as O1 counts that element's sites, in the structure's order.", "Our list of phases has no other structure of this formula, so none was compared.", "Nearly all the compounds of Fr from which the hull is built are copies of like elements' compounds, so a missing competing phase is likelier than usual.", "Francium has no stable isotope, so this crystal is radioactive.", "The gap in r²SCAN is typically 20 to 30% too narrow, by our tests."], "values": {"formation_energy_eV_per_atom": -1.674, "energy_above_hull_meV_per_atom": 0, "band_gap_eV": 4.95, "gap_is_direct": true, "least_direct_gap_eV": 4.95, "density_g_per_cm3": 4.22, "volume_Å3_per_atom": 21.27, "magnetic_order": "none", "formation_energy_with_spin_orbit_eV_per_atom": -1.672, "band_gap_with_spin_orbit_eV": 4.9, "least_direct_gap_with_spin_orbit_eV": 4.9, "dimensions_of_bonding": 3, "is_polar": false, "nearest_neighbours_Å": {"Se–O": 1.62, "La–O": 2.4, "Fr–O": 3.39}, "neighbours": {"Fr": "12 O (6 at 3.39 and 6 at 3.64 Å)", "La": "6 O at 2.40 Å [LaO₆ octahedron, angles 85 to 95°]", "Se": "4 O (1 at 1.62 and 3 at 1.65 Å) [SeO₄ tetrahedron]", "O1": "1 Se at 1.62 Å and 3 Fr at 3.39 Å", "O2": "1 Se at 1.65 Å, 1 La at 2.40 Å and 1 Fr at 3.64 Å"}, "lowest_mixture_of_other_formulas": [{"formula": "La2(SeO4)3", "space_group": "C2/c", "share_of_atoms": 0.708, "formation_energy_eV_per_atom": -1.741, "structure_is_by_analogy": true}, {"formula": "Fr2SeO4", "space_group": "Pnma", "share_of_atoms": 0.292, "formation_energy_eV_per_atom": -1.511, "structure_is_by_analogy": true}], "energy_above_that_mixture_meV_per_atom": 0}, "structure": {"cell": {"a": 5.655, "c": 9.215}, "sites": [["Fr", "1a", 0, 0, 0], ["La", "1b", 0, 0, 0.5], ["Se", "2d", "1/3", "2/3", 0.2737], ["O", "2d", "1/3", "2/3", 0.0983], ["O", "6g", 0.0946, 0.369, 0.338]], "relaxed_in": "r²SCAN", "before_relaxation": {"source": "a guess, made by putting other elements into another crystal's structure, with its cell estimated from like compounds, by learned potentials and a fit to DFT's volumes", "space_group": "P-3", "cell": {"a": 5.611, "c": 9.059}, "sites": [["Fr", "1a", 0, 0, 0], ["La", "1b", 0, 0, 0.5], ["Se", "2d", "1/3", "2/3", 0.2678], ["O", "2d", "1/3", "2/3", 0.0879], ["O", "6g", 0.0803, 0.3703, 0.3337]]}}, "notes_on_the_results": {"notes": ["Through its 6 O, La shares corners with 6 Se. Through its 4 O, Se shares corners with 3 La. That count leaves out Fr.", "The formation energy is relative to bcc Fr (a calculated form, as the solid has never been made), double hcp La, trigonal Se and O₂ molecules.", "The relaxed crystal is itself among the listed phases, one built by analogy with a form of CsLaSe₂O₈.", "No moments survive from a start with parallel spins.", "The band gap is direct, at Γ."]}, "run_times": {"relaxation_and_ground_state": ["The learned potential PET-MAD, first guess at the structure, which DFT may not use (12 atoms): 12 s on 4 vCPUs (AMD EPYC).", "r²SCAN single point, 3 runs (12 atoms): from 8 s (24 k-points) to 39 s (48 k-points, spin-polarised) on 4 vCPUs, summing to 59 s.", "r²SCAN relaxation (12 atoms, 48 k-points, 8 steps): 29 s on 4 vCPUs (AMD EPYC).", "r²SCAN single point with band energies, 2 runs (12 atoms, 48 k-points): 11 s (bands at 3 k-points) and 12 s (bands at 64 k-points) on 4 vCPUs.", "r²SCAN+SOC single point with band energies (12 atoms, 24 k-points, bands at 7 k-points): 29 s on 16 vCPUs (Intel Xeon).", "Together these used 16 vCPU-minutes."]}}